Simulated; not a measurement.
{"material": "Pbam Ca₂SnO₄(101) on P2₁2₁2₁ Ag₂GeO₃(001)", "family": "junctions of semiconductors and insulators", "design": {"substrate": "Ag2GeO3", "film": "Ca2SnO4", "fit": 1}, "method": "One abrupt interface between two stoichiometric slabs in vacuum, at 0 K, with the film strained to the substrate. Indices are on the axes of each space group's standard setting. Each crystal was relaxed beforehand in r²SCAN+rVV10 in VASP. The learned potential PET-MAD ranked its faces and endings, and with D3 chose the arrangement, and but for magnetic metals and some other magnets set the film's thinning and inner displacements and each slab's far face, which DFT holds as they are. r²SCAN+rVV10 in our DFT code (PAW, 480 eV, dipole correction) relaxed up to 6 Å on each side of the interface, and the same atoms of each slab alone, for up to three pairs of endings. The values are those of the pair with the highest work of separation less the cost of its two cuts, which is the potential's less what the bare slabs gain in DFT. Band edges are those of the unstrained bulk crystals in HSE06, plus any spin–orbit shift from r²SCAN in VASP, lined up by the atoms' potentials in each slab's middle, and followed to the interface along any field there.", "check_against_measurements": {"summary": "The valence offsets were compared with published measurements on 103 pairs, whatever face was measured, and the conduction offsets on 40, many of them derived from measured gaps. They were 0.91 and 0.93 eV off (root mean square). Half of the valence offsets were within 0.38 eV, but 19 missed by over 1 eV, and the worst by 3.9 eV. Sorted afterwards, those with a face that is said to be made neutral by a partly filled plane, or with a warning of a field, did no better than predicting no change, and those with a gap of over 6 eV were about 1.2 eV off. The work and the dipole are unchecked. About a fifth of the library was added after this comparison: most of its magnets, ordered alloys and semimetals, every crystal of over 24 atoms, and those with Pr, Nd or a noble gas.", "properties": {"valence offset": {"bar": "missed, with a mean error in a change of 0.92 eV, against a bar of 0.35 and 1.76 for predicting no change", "least_change_taken_as_resolved": "0.95 eV"}, "conduction offset": {"bar": "missed, with a mean error in a change of 0.70 eV, against a bar of 0.35 and 1.42 for predicting no change", "least_change_taken_as_resolved": "0.95 eV"}}}, "warnings": ["Nothing tests how far the two crystals would react in time, or whether this interface could be grown. Other faces, endings or oxygen contents can give very different values."], "caution": "Some of these results are doubtful; see the notes after them.", "substrate": {"formula": "Ag2GeO3", "space_group": "P2_12_12_1", "lattice_lengths_A": [4.652, 6.931, 10.489], "face": "(001)", "cells_in_the_ending": 1, "outer_planes_before_relaxing": "AgO, Ag at 1.1 Å, GeO₂ at 1.8 Å, GeO₂ at 2.9 Å", "on_the_relaxed_bare_face": "each element's outermost atom lies at a depth of 0.0 Å for O, 0.6 Å for Ag and 1.5 Å for Ge", "hse06_gap_eV": 1.24, "r2scan_rvv10_gap_without_spin_orbit_coupling_eV": 0.4, "spin_orbit_coupling_included": true, "bare_ionisation_energy_eV": 7.03, "bare_electron_affinity_eV": 5.79}, "film": {"formula": "Ca2SnO4", "space_group": "Pbam", "lattice_lengths_A": [5.748, 9.68, 3.268], "face": "(101)", "cells_in_the_ending": 1, "outer_planes_before_relaxing": "O, CaO at 0.5 Å, CaSn at 0.9 Å, O₂ at 1.3 Å (the cut goes through a plane of O₃, and leaves it partly filled, with O)", "on_the_relaxed_bare_face": "each element's outermost atom lies at a depth of 0.0 Å for O, 0.3 Å for Ca and 0.6 Å for Sn", "note": "The lattice lengths are the unstrained crystal's, and the bare levels the strained film's.", "hse06_gap_eV": 4.47, "r2scan_rvv10_gap_without_spin_orbit_coupling_eV": 3.46, "spin_orbit_coupling_included": true, "bare_ionisation_energy_eV": 6.27, "bare_electron_affinity_eV": 1.8}, "fit": "1 cell of Ca₂SnO₄(101) on 2 of Ag₂GeO₃(001), with [10-1] along [010], in 64.5 Å² and 211 atoms; the film is strained by +4.8% and −3.9% in the plane and +0.0% along its normal", "values": {"valence_offset_eV": -0.99, "conduction_offset_eV": 2.25, "work_of_separation_J_per_m2": 1.47, "shortest_distance_across_A": 2.15, "interface_dipole_eV": -1.75, "alignment": "straddling (type I), with the lower conduction edge in Ag₂GeO₃ and the higher valence edge in Ag₂GeO₃"}, "standard_errors": {}, "definitions": {"valence_offset_eV": "The film's valence edge less the substrate's.", "conduction_offset_eV": "The film's conduction edge less the substrate's.", "work_of_separation_J_per_m2": "The energy to part the interface into two relaxed slabs, with the film still strained.", "shortest_distance_across_A": "The shortest distance between an atom of the substrate and one of the film.", "interface_dipole_eV": "How far joining raises the film's levels against the substrate's, from where a common vacuum level puts them."}, "search": ["the learned potential PET-MAD, with D3's dispersion, relaxed 32 placings, and has a work of separation of 1.49 J/m² for this one", "Ag₂GeO₃ ends, before relaxing and in one cell of its face, in AgO, Ag at 1.1 Å, GeO₂ at 1.8 Å, GeO₂ at 2.9 Å", "Ca₂SnO₄ ends, before relaxing and in one cell of its face, in O, CaO at 0.5 Å, CaSn at 0.9 Å, O₂ at 1.3 Å (the cut goes through a plane of O₃, and leaves it partly filled, with O)"], "other_endings": [], "bonding": "shortest distance across 2.15 Å (O–Ag, the film's atom first); contacts within 1.17 times their covalent radii and 0.7 Å of both atoms' shortest: O–Ag 4.7 per nm² at 2.15–2.40 Å, Ca–O 7.8 per nm² at 2.27–2.62 Å, Sn–Ag 1.6 per nm² at 2.86 Å", "structure": {"cell_A": [[0.0, 6.931, 0.0], [-9.303, 0.0, 0.0], [0.0, 0.0, 57.6]], "symbols": "Ag O Ag Ge O O O O Ge Ag O Ag Ag O Ag Ge O O O O Ge Ag O Ag Ag O Ag Ge O O O O Ge Ag O Ag Ag O Ag Ge O O O O Ge Ag O Ag Ag O Ag Ge O O O O Ge Ag O Ag Ag O Ag Ge O O O O Ge Ag O Ag Ag O Ag Ge O O O O Ge Ag O Ag Ag O Ag Ge O O O O Ge Ag O Ag Ag O Ag Ge O O O O Ge Ag O Ag Ag O Ag Ge O O O O Ge Ag O Ag O O Ca Sn Ca O O O O Ca Sn Ca O O O O Ca Sn Ca O O O O Ca Sn Ca O O O O Ca Sn Ca O O O O Ca Sn Ca O O O O Ca Sn Ca O O O O Ca Sn Ca O O O O Ca Sn Ca O O O O Ca Sn Ca O O O O Ca Sn Ca O O O O Ca Sn Ca O O O O Ca Sn Ca O O", "substrate_atoms": 120, "positions_from_the_learned_potential_A": [[-2.36, 1.2, 7.35], [-3.54, 6.43, 6.72], [-4.7, 2.59, 8.11], [-4.34, 6.1, 8.17], [-0.84, 4.72, 8.21], [-0.5, 0.56, 8.83], [-2.65, 2.81, 9.12], [-3.24, 5.65, 9.55], [-2.03, 4.37, 9.52], [-1.87, 0.8, 10.4], [-1.33, 4.38, 11.14], [-4.53, 2.71, 11.35], [-0.02, 6.12, 11.79], [-3.25, 0.98, 12.0], [-2.75, 4.35, 12.9], [-2.43, 0.9, 13.54], [-1.29, 2.28, 13.58], [-1.64, 6.32, 13.8], [-3.96, 4.08, 14.63], [-3.61, 1.19, 14.85], [-0.11, 2.56, 14.89], [-0.42, 6.05, 15.53], [-0.93, 2.49, 16.43], [-2.41, 4.2, 16.58], [-2.24, 0.74, 17.09], [-3.72, 5.96, 17.24], [-4.23, 2.58, 18.14], [-4.55, 6.03, 18.79], [-1.04, 4.65, 18.82], [-0.69, 0.61, 19.05], [-3.01, 2.85, 19.87], [-3.37, 5.74, 20.1], [-2.22, 4.37, 20.13], [-1.9, 0.88, 20.78], [-1.4, 4.44, 21.68], [-4.56, 2.73, 21.83], [-0.09, 6.19, 22.34], [-3.25, 0.98, 22.49], [-2.75, 4.35, 23.39], [-2.43, 0.9, 24.03], [-1.29, 2.28, 24.07], [-1.64, 6.32, 24.29], [-3.96, 4.08, 25.12], [-3.61, 1.19, 25.34], [-0.11, 2.56, 25.38], [-0.42, 6.05, 26.02], [-1.03, 2.45, 26.85], [-2.48, 4.26, 27.03], [-2.22, 0.67, 27.68], [-3.84, 6.02, 27.84], [-4.22, 2.52, 28.64], [-4.57, 6.01, 29.43], [-1.04, 4.68, 29.05], [-0.7, 0.48, 29.68], [-2.93, 2.84, 30.32], [-3.29, 5.65, 30.65], [-2.06, 4.34, 30.48], [-2.81, 0.46, 31.88], [-0.98, 4.36, 31.82], [-4.39, 2.88, 32.11], [-7.01, 1.2, 7.35], [-8.19, 6.43, 6.72], [-0.05, 2.59, 8.11], [-8.99, 6.1, 8.17], [-5.49, 4.72, 8.21], [-5.15, 0.56, 8.83], [-7.3, 2.81, 9.12], [-7.89, 5.65, 9.55], [-6.68, 4.37, 9.52], [-6.52, 0.8, 10.4], [-5.98, 4.38, 11.14], [-9.18, 2.71, 11.35], [-4.67, 6.12, 11.79], [-7.9, 0.98, 12.0], [-7.4, 4.35, 12.9], [-7.08, 0.9, 13.54], [-5.94, 2.28, 13.58], [-6.29, 6.32, 13.8], [-8.62, 4.08, 14.63], [-8.26, 1.19, 14.85], [-4.76, 2.56, 14.89], [-5.07, 6.05, 15.53], [-5.58, 2.49, 16.43], [-7.06, 4.2, 16.58], [-6.89, 0.74, 17.09], [-8.38, 5.96, 17.24], [-8.88, 2.58, 18.14], [-9.2, 6.03, 18.79], [-5.69, 4.65, 18.82], [-5.34, 0.61, 19.05], [-7.67, 2.85, 19.87], [-8.02, 5.74, 20.1], [-6.87, 4.37, 20.13], [-6.56, 0.88, 20.78], [-6.05, 4.44, 21.68], [-9.22, 2.73, 21.83], [-4.74, 6.19, 22.34], [-7.9, 0.98, 22.49], [-7.4, 4.35, 23.39], [-7.08, 0.9, 24.03], [-5.94, 2.28, 24.07], [-6.29, 6.32, 24.29], [-8.62, 4.08, 25.12], [-8.26, 1.19, 25.34], [-4.76, 2.56, 25.38], [-5.07, 6.05, 26.02], [-5.56, 2.49, 26.93], [-7.01, 4.24, 27.07], [-6.81, 0.73, 27.62], [-8.3, 6.0, 27.74], [-8.89, 2.54, 28.4], [-9.13, 5.99, 29.29], [-5.59, 4.55, 29.45], [-5.32, 0.55, 29.88], [-7.56, 2.6, 30.0], [-7.98, 5.52, 30.58], [-6.89, 4.08, 30.57], [-6.56, 0.8, 31.62], [-6.47, 3.92, 32.24], [-0.34, 2.07, 31.21], [-9.08, 6.79, 50.75], [-7.81, 3.85, 50.88], [-1.72, 0.71, 50.63], [-0.11, 4.82, 50.33], [-7.64, 1.6, 50.38], [-2.06, 5.32, 50.24], [-5.24, 2.36, 49.64], [-0.87, 2.73, 49.77], [-6.59, 6.63, 49.45], [-3.19, 3.49, 49.34], [-4.92, 0.51, 48.84], [-6.49, 4.29, 49.04], [-2.98, 0.97, 48.79], [-9.09, 4.93, 48.28], [-4.34, 5.36, 48.29], [-7.73, 2.23, 48.12], [-1.95, 5.98, 47.87], [-0.26, 2.91, 47.71], [-7.88, 6.82, 47.5], [-2.11, 3.61, 47.3], [-5.3, 0.67, 46.84], [-0.74, 0.94, 46.92], [-6.7, 4.88, 46.69], [-3.15, 1.69, 46.45], [-4.86, 5.52, 46.24], [-6.61, 2.54, 46.1], [-3.02, 6.22, 45.86], [-9.06, 3.21, 45.62], [-4.41, 3.54, 45.51], [-7.68, 0.53, 45.25], [-1.93, 4.28, 45.07], [-0.23, 1.22, 44.86], [-7.83, 5.1, 44.65], [-2.08, 1.91, 44.47], [-5.35, 5.83, 44.2], [-0.7, 6.16, 44.1], [-6.72, 3.15, 43.83], [-3.19, 6.89, 43.64], [-4.88, 3.84, 43.44], [-6.57, 0.8, 43.23], [-3.04, 4.53, 43.05], [-9.06, 1.52, 42.78], [-4.41, 1.85, 42.67], [-7.68, 5.77, 42.41], [-1.93, 2.58, 42.23], [-0.23, 6.46, 42.02], [-7.83, 3.41, 41.81], [-2.08, 0.22, 41.63], [-5.35, 4.14, 41.36], [-0.7, 4.47, 41.26], [-6.72, 1.46, 40.99], [-3.19, 5.2, 40.8], [-4.88, 2.15, 40.6], [-6.57, 6.03, 40.39], [-3.04, 2.83, 40.21], [-9.06, 6.76, 39.94], [-4.41, 0.15, 39.83], [-7.68, 4.08, 39.57], [-1.93, 0.89, 39.39], [-0.23, 4.77, 39.18], [-7.83, 1.71, 38.97], [-2.08, 5.46, 38.79], [-5.35, 2.45, 38.52], [-0.68, 2.79, 38.47], [-6.76, 6.69, 38.15], [-3.17, 3.49, 37.96], [-4.92, 0.45, 37.78], [-6.59, 4.29, 37.56], [-3.08, 1.09, 37.35], [-8.99, 5.06, 37.15], [-4.48, 5.32, 37.1], [-7.6, 2.41, 36.69], [-1.82, 6.11, 36.46], [-0.17, 3.12, 36.42], [-7.8, 6.88, 36.1], [-2.03, 3.75, 36.0], [-5.46, 0.64, 35.7], [-0.64, 1.15, 35.95], [-6.81, 5.0, 35.12], [-3.36, 1.69, 35.14], [-4.89, 5.51, 35.1], [-6.62, 2.65, 34.51], [-3.24, 6.31, 34.45], [-9.01, 3.17, 34.32], [-4.43, 3.59, 34.39], [-7.68, 0.73, 33.48], [-2.04, 4.37, 33.82], [-0.31, 1.17, 33.94], [-8.24, 5.16, 33.12], [-2.04, 1.92, 33.24], [-0.54, 6.12, 34.25]], "relaxed_positions_A": [[-2.36, 1.2, 7.35], [-3.54, 6.43, 6.72], [-4.7, 2.59, 8.11], [-4.34, 6.1, 8.17], [-0.84, 4.72, 8.21], [-0.5, 0.56, 8.83], [-2.65, 2.81, 9.12], [-3.24, 5.65, 9.55], [-2.03, 4.37, 9.52], [-1.87, 0.8, 10.4], [-1.33, 4.38, 11.14], [-4.53, 2.71, 11.35], [-0.02, 6.12, 11.79], [-3.25, 0.98, 12.0], [-2.75, 4.35, 12.9], [-2.43, 0.9, 13.54], [-1.29, 2.28, 13.58], [-1.64, 6.32, 13.8], [-3.96, 4.08, 14.63], [-3.61, 1.19, 14.85], [-0.11, 2.56, 14.89], [-0.42, 6.05, 15.53], [-0.93, 2.49, 16.43], [-2.41, 4.2, 16.58], [-2.24, 0.74, 17.09], [-3.72, 5.96, 17.24], [-4.23, 2.58, 18.14], [-4.55, 6.03, 18.79], [-1.04, 4.65, 18.82], [-0.69, 0.61, 19.05], [-3.01, 2.85, 19.87], [-3.37, 5.74, 20.1], [-2.22, 4.37, 20.13], [-1.9, 0.88, 20.78], [-1.4, 4.44, 21.68], [-4.56, 2.73, 21.83], [-0.09, 6.19, 22.34], [-3.25, 0.98, 22.49], [-2.75, 4.35, 23.39], [-2.43, 0.9, 24.03], [-1.29, 2.28, 24.07], [-1.64, 6.32, 24.29], [-3.96, 4.08, 25.12], [-3.61, 1.19, 25.34], [-0.11, 2.56, 25.38], [-0.42, 6.05, 26.02], [-1.02, 2.46, 26.86], [-2.49, 4.27, 27.01], [-2.21, 0.67, 27.7], [-3.83, 6.02, 27.84], [-4.22, 2.51, 28.64], [-4.58, 6.0, 29.42], [-1.06, 4.69, 29.02], [-0.69, 0.49, 29.67], [-2.92, 2.84, 30.3], [-3.3, 5.65, 30.64], [-2.06, 4.34, 30.46], [-2.84, 0.45, 31.9], [-0.99, 4.37, 31.79], [-4.39, 2.88, 32.08], [-7.01, 1.2, 7.35], [-8.19, 6.43, 6.72], [-0.05, 2.59, 8.11], [-8.99, 6.1, 8.17], [-5.49, 4.72, 8.21], [-5.15, 0.56, 8.83], [-7.3, 2.81, 9.12], [-7.89, 5.65, 9.55], [-6.68, 4.37, 9.52], [-6.52, 0.8, 10.4], [-5.98, 4.38, 11.14], [-9.18, 2.71, 11.35], [-4.67, 6.12, 11.79], [-7.9, 0.98, 12.0], [-7.4, 4.35, 12.9], [-7.08, 0.9, 13.54], [-5.94, 2.28, 13.58], [-6.29, 6.32, 13.8], [-8.62, 4.08, 14.63], [-8.26, 1.19, 14.85], [-4.76, 2.56, 14.89], [-5.07, 6.05, 15.53], [-5.58, 2.49, 16.43], [-7.06, 4.2, 16.58], [-6.89, 0.74, 17.09], [-8.38, 5.96, 17.24], [-8.88, 2.58, 18.14], [-9.2, 6.03, 18.79], [-5.69, 4.65, 18.82], [-5.34, 0.61, 19.05], [-7.67, 2.85, 19.87], [-8.02, 5.74, 20.1], [-6.87, 4.37, 20.13], [-6.56, 0.88, 20.78], [-6.05, 4.44, 21.68], [-9.22, 2.73, 21.83], [-4.74, 6.19, 22.34], [-7.9, 0.98, 22.49], [-7.4, 4.35, 23.39], [-7.08, 0.9, 24.03], [-5.94, 2.28, 24.07], [-6.29, 6.32, 24.29], [-8.62, 4.08, 25.12], [-8.26, 1.19, 25.34], [-4.76, 2.56, 25.38], [-5.07, 6.05, 26.02], [-5.57, 2.5, 26.92], [-7.03, 4.24, 27.06], [-6.8, 0.74, 27.66], [-8.3, 6.0, 27.73], [-8.9, 2.54, 28.41], [-9.13, 5.99, 29.27], [-5.6, 4.54, 29.43], [-5.35, 0.55, 29.86], [-7.57, 2.59, 30.02], [-7.99, 5.51, 30.56], [-6.9, 4.08, 30.56], [-6.57, 0.81, 31.62], [-6.46, 3.94, 32.23], [-0.37, 2.07, 31.21], [-9.08, 6.8, 50.74], [-7.81, 3.86, 50.87], [-1.71, 0.72, 50.61], [-0.1, 4.83, 50.31], [-7.64, 1.61, 50.37], [-2.05, 5.34, 50.23], [-5.23, 2.37, 49.63], [-0.87, 2.74, 49.75], [-6.59, 6.64, 49.44], [-3.18, 3.5, 49.32], [-4.92, 0.52, 48.82], [-6.49, 4.3, 49.02], [-2.98, 0.98, 48.77], [-9.08, 4.94, 48.27], [-4.34, 5.37, 48.28], [-7.73, 2.24, 48.11], [-1.95, 5.99, 47.85], [-0.26, 2.92, 47.69], [-7.88, 6.83, 47.49], [-2.11, 3.63, 47.29], [-5.3, 0.68, 46.82], [-0.73, 0.95, 46.9], [-6.7, 4.89, 46.68], [-3.15, 1.7, 46.44], [-4.86, 5.53, 46.22], [-6.61, 2.55, 46.08], [-3.01, 6.23, 45.84], [-9.06, 3.22, 45.6], [-4.4, 3.55, 45.5], [-7.68, 0.54, 45.23], [-1.92, 4.29, 45.05], [-0.22, 1.23, 44.84], [-7.83, 5.11, 44.63], [-2.07, 1.93, 44.45], [-5.35, 5.85, 44.18], [-0.69, 6.17, 44.08], [-6.72, 3.17, 43.81], [-3.18, 6.9, 43.63], [-4.88, 3.85, 43.42], [-6.57, 0.81, 43.22], [-3.03, 4.54, 43.03], [-9.06, 1.53, 42.76], [-4.4, 1.86, 42.66], [-7.68, 5.78, 42.39], [-1.92, 2.6, 42.21], [-0.22, 6.47, 42.0], [-7.83, 3.42, 41.79], [-2.07, 0.23, 41.61], [-5.35, 4.15, 41.34], [-0.69, 4.48, 41.24], [-6.72, 1.47, 40.97], [-3.18, 5.21, 40.79], [-4.88, 2.16, 40.58], [-6.57, 6.04, 40.38], [-3.03, 2.85, 40.19], [-9.06, 6.77, 39.92], [-4.4, 0.17, 39.82], [-7.68, 4.09, 39.55], [-1.92, 0.9, 39.37], [-0.22, 4.78, 39.16], [-7.83, 1.72, 38.95], [-2.07, 5.47, 38.77], [-5.35, 2.46, 38.5], [-0.67, 2.8, 38.46], [-6.75, 6.69, 38.13], [-3.16, 3.5, 37.95], [-4.91, 0.46, 37.77], [-6.59, 4.29, 37.55], [-3.08, 1.11, 37.33], [-9.0, 5.06, 37.13], [-4.47, 5.33, 37.07], [-7.6, 2.41, 36.67], [-1.83, 6.11, 36.44], [-0.17, 3.13, 36.41], [-7.8, 6.88, 36.08], [-2.03, 3.75, 35.98], [-5.45, 0.64, 35.68], [-0.64, 1.16, 35.94], [-6.8, 5.0, 35.11], [-3.35, 1.71, 35.12], [-4.9, 5.53, 35.07], [-6.62, 2.65, 34.51], [-3.24, 6.32, 34.42], [-9.02, 3.17, 34.3], [-4.43, 3.6, 34.36], [-7.68, 0.73, 33.48], [-2.05, 4.38, 33.8], [-0.31, 1.18, 33.93], [-8.24, 5.16, 33.13], [-2.04, 1.93, 33.23], [-0.55, 6.13, 34.24]], "largest_force_eV_per_A": 0.061}, "notes_on_the_results": {"warnings": ["Ca₂SnO₄'s bare levels, and so the dipole, are those of its partly filled plane, and may be far from a real surface's. So may the line-up, where the crystals hardly bond.", "The joined cell has rearranged, moving an atom of Ag in Ag₂GeO₃ by 1.4 Å and an atom of O in Ca₂SnO₄ by 1.5 Å, and another search could end elsewhere.", "The crystals have begun to react or mix, and the values include that. These atoms have lost at least half of their shortest bonds to their own crystal, and are bonded to the other: 1 Ag of Ag₂GeO₃ (from O to O)."]}, "run_times": ["structure search with the learned potential PET-MAD and D3 (211 atoms): 815 s on 16 vCPUs (AMD EPYC).", "r²SCAN+rVV10 potentials and edges of a bulk crystal in our DFT code, 2 runs (14 to 24 atoms): 10 to 17 s each on 16 vCPUs (AMD EPYC, Intel Xeon).", "HSE06 band edges of a bulk crystal in our DFT code (24 atoms): 21 s on 60 vCPUs (AMD EPYC).", "HSE06 band edges of a bulk crystal in our DFT code (14 atoms): 13 s on 16 vCPUs (AMD EPYC).", "r²SCAN+rVV10 relaxation of a slab in our DFT code, 3 runs (91 to 211 atoms): 52 to 557 s each on 16 vCPUs (AMD EPYC).", "r²SCAN+rVV10 single point of a slab in our DFT code, 3 runs (91 to 211 atoms): 57 to 343 s each on 16 vCPUs (AMD EPYC)."]}